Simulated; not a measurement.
{"material": "P6₃/mmc MgMoN₂(10-12) on P4mm BaTiO₃(100)", "family": "junctions of semiconductors and insulators", "design": {"substrate": "BaTiO3", "film": "MgMoN2", "fit": 1}, "method": "One abrupt interface between two stoichiometric slabs in vacuum, at 0 K, with the film strained to the substrate. Indices are on the axes of each space group's standard setting. Each crystal was relaxed beforehand in r²SCAN+rVV10 in VASP. The learned potential PET-MAD ranked its faces and endings, and with D3 chose the arrangement, and but for magnetic metals and some other magnets set the film's thinning and inner displacements and each slab's far face, which DFT holds as they are. r²SCAN+rVV10 in our DFT code (PAW, 480 eV, dipole correction) relaxed up to 6 Å on each side of the interface, and the same atoms of each slab alone, for up to three pairs of endings. The values are those of the pair with the highest work of separation less the cost of its two cuts, which is the potential's less what the bare slabs gain in DFT. Band edges are those of the unstrained bulk crystals in HSE06, plus any spin–orbit shift from r²SCAN in VASP, lined up by the atoms' potentials in each slab's middle, and followed to the interface along any field there.", "check_against_measurements": {"summary": "The valence offsets were compared with published measurements on 103 pairs, whatever face was measured, and the conduction offsets on 40, many of them derived from measured gaps. They were 0.91 and 0.93 eV off (root mean square). Half of the valence offsets were within 0.38 eV, but 19 missed by over 1 eV, and the worst by 3.9 eV. Sorted afterwards, those with a face that is said to be made neutral by a partly filled plane, or with a warning of a field, did no better than predicting no change, and those with a gap of over 6 eV were about 1.2 eV off. The work and the dipole are unchecked. About a fifth of the library was added after this comparison: most of its magnets, ordered alloys and semimetals, every crystal of over 24 atoms, and those with Pr, Nd or a noble gas.", "properties": {"valence offset": {"bar": "missed, with a mean error in a change of 0.92 eV, against a bar of 0.35 and 1.76 for predicting no change", "least_change_taken_as_resolved": "0.95 eV"}, "conduction offset": {"bar": "missed, with a mean error in a change of 0.70 eV, against a bar of 0.35 and 1.42 for predicting no change", "least_change_taken_as_resolved": "0.95 eV"}}}, "warnings": ["Nothing tests how far the two crystals would react in time, or whether this interface could be grown. Other faces, endings or oxygen contents can give very different values."], "caution": "Some of these results are doubtful; see the notes after them.", "substrate": {"formula": "BaTiO3", "space_group": "P4mm", "lattice_lengths_A": [3.976, 3.976, 4.038], "face": "(100)", "cells_in_the_ending": 1, "outer_planes_before_relaxing": "TiO₂, BaO at 2.0 Å", "on_the_relaxed_bare_face": "each element's outermost atom lies at a depth of 0.0 Å for O, 0.1 Å for Ti and 1.9 Å for Ba", "hse06_gap_eV": 3.28, "r2scan_rvv10_gap_without_spin_orbit_coupling_eV": 2.21, "spin_orbit_coupling_included": true, "bare_ionisation_energy_eV": 7.46, "bare_electron_affinity_eV": 4.17}, "film": {"formula": "MgMoN2", "space_group": "P6_3/mmc", "lattice_lengths_A": [2.906, 2.906, 10.504], "face": "(10-12)", "cells_in_the_ending": 1, "outer_planes_before_relaxing": "N, MoN at 1.1 Å, Mg₂N at 1.4 Å, Mo at 1.7 Å", "on_the_relaxed_bare_face": "each element's outermost atom lies at a depth of 0.0 Å for N, 1.0 Å for Mo and 1.1 Å for Mg", "note": "The lattice lengths are the unstrained crystal's, and the bare levels the strained film's.", "hse06_gap_eV": 1.28, "r2scan_rvv10_gap_without_spin_orbit_coupling_eV": 0.87, "spin_orbit_coupling_included": true, "bare_ionisation_energy_eV": 4.67, "bare_electron_affinity_eV": 3.4}, "fit": "2 cells of MgMoN₂(10-12) on 4 of BaTiO₃(100), with [1-210] along [011], in 64.2 Å² and 260 atoms; the film is strained by −1.8% and −3.4% in the plane and +1.5% along its normal", "values": {"valence_offset_eV": 3.04, "conduction_offset_eV": 1.03, "work_of_separation_J_per_m2": 1.67, "shortest_distance_across_A": 1.93, "interface_dipole_eV": 0.25, "alignment": "staggered (type II), with the lower conduction edge in BaTiO₃ and the higher valence edge in MgMoN₂"}, "standard_errors": {"valence_offset_eV": 0.2, "conduction_offset_eV": 0.2, "interface_dipole_eV": 0.2}, "definitions": {"valence_offset_eV": "The film's valence edge less the substrate's.", "conduction_offset_eV": "The film's conduction edge less the substrate's.", "work_of_separation_J_per_m2": "The energy to part the interface into two relaxed slabs, with the film still strained.", "shortest_distance_across_A": "The shortest distance between an atom of the substrate and one of the film.", "interface_dipole_eV": "How far joining raises the film's levels against the substrate's, from where a common vacuum level puts them.", "standard_errors": "Rough allowances for tied endings, a field in a slab, charge in r²SCAN's bands or a semimetal's gap on the k-mesh. They aren't statistical, and leave out the method's own error."}, "search": ["the learned potential PET-MAD, with D3's dispersion, relaxed 32 placings of 2 pairs of endings, and has a work of separation of 1.70 J/m² for this one", "BaTiO₃ ends, before relaxing and in one cell of its face, in TiO₂, BaO at 2.0 Å", "MgMoN₂ ends, before relaxing and in one cell of its face, in N, MoN at 1.1 Å, Mg₂N at 1.4 Å, Mo at 1.7 Å"], "other_endings": ["in the same DFT with BaTiO₃ ending in BaO, TiO₂ at 2.0 Å, which ranks 1.15 J/m² behind: valence offset +0.36 eV, conduction offset −1.64 eV, dipole +1.21 eV and work of separation 0.52 J/m², with a bare ionisation energy of 3.83 eV for BaTiO₃ and N–Ba nearest across (its joined cell's furthest atom, of Mg, moved 0.31 Å; less sure, for a field in a slab, next to no gap in the joined cell and states deep in a bare slab's gap)"], "bonding": "shortest distance across 1.93 Å (N–Ti, the film's atom first); contacts within 1.17 times their covalent radii and 0.7 Å of both atoms' shortest: N–Ti 6.2 per nm² at 1.93–2.21 Å, Mo–O 6.2 per nm² at 2.03–2.21 Å, Mg–O 3.1 per nm² at 2.03–2.04 Å, Mg–Ti 1.6 per nm² at 3.03 Å", "structure": {"cell_A": [[3.976, 4.038, 0.0], [-7.952, 8.076, 0.0], [0.0, 0.0, 56.0]], "symbols": "Ba O Ti O O Ba O Ti O O Ba O Ti O O Ba O Ti O O Ba O Ti O O Ba O Ti O O Ba O Ti O O Ba O Ti O O Ba O Ti O O Ba O Ti O O Ba O Ti O O Ba O Ti O O Ba O Ti O O Ba O Ti O O Ba O Ti O O Ba O Ti O O Ba O Ti O O Ba O Ti O O Ba O Ti O O Ba O Ti O O N Mo N Mg Mg N Mo N N Mo N Mg Mg N Mo N N Mo N Mg Mg N Mo N N Mo N Mg Mg N Mo N N Mo N Mg Mg N Mo N N Mo N Mg Mg N Mo N N Mo N Mg Mg N Mo N N Mo N Mg Mg N Mo N N Mo N Mg Mg N Mo N N Mo N Mg Mg N Mo N N Mo N Mg Mg N Mo N N Mo N Mg Mg N Mo N N Mo N Mg Mg N Mo N N Mo N Mg Mg N Mo N N Mo N Mg Mg N Mo N N Mo N Mg Mg N Mo N N Mo N Mg Mg N Mo N N Mo N Mg Mg N Mo N N Mo N Mg Mg N Mo N N Mo N Mg Mg N Mo N", "substrate_atoms": 100, "positions_from_the_learned_potential_A": [[-3.97, 4.06, 6.86], [-2.0, 6.01, 6.82], [-1.97, 6.11, 8.71], [-1.99, 8.01, 8.72], [-3.98, 6.02, 8.73], [-3.97, 4.05, 10.77], [-1.99, 6.01, 10.76], [-1.99, 6.13, 12.73], [-1.99, 7.99, 12.73], [-3.98, 6.01, 12.73], [-3.98, 4.05, 14.72], [-1.99, 6.01, 14.72], [-1.99, 6.13, 16.71], [-1.99, 7.99, 16.71], [-3.98, 6.01, 16.71], [-3.98, 4.05, 18.69], [-1.99, 6.01, 18.69], [-1.97, 6.1, 20.56], [-2.0, 7.96, 20.75], [-3.97, 5.98, 20.75], [-4.02, 4.12, 22.76], [-1.91, 5.92, 23.09], [-1.79, 6.13, 24.94], [-1.93, 7.94, 24.97], [-3.99, 5.89, 24.95], [-3.97, 8.1, 6.86], [-2.0, 10.04, 6.82], [-5.95, 6.11, 8.71], [-5.97, 8.01, 8.72], [-3.98, 10.06, 8.73], [-3.97, 8.09, 10.77], [-1.99, 10.05, 10.76], [-5.96, 6.13, 12.73], [-5.96, 7.99, 12.73], [-3.98, 10.05, 12.73], [-3.98, 8.09, 14.72], [-1.99, 10.05, 14.72], [-5.96, 6.13, 16.71], [-5.96, 7.99, 16.71], [-3.98, 10.05, 16.71], [-3.98, 8.09, 18.69], [-1.99, 10.05, 18.69], [-5.94, 6.1, 20.61], [-5.93, 7.93, 20.67], [-3.93, 10.02, 20.67], [-3.92, 8.03, 22.85], [-1.96, 10.02, 22.85], [-5.9, 6.06, 24.74], [-5.89, 7.95, 24.8], [-3.92, 9.93, 24.83], [0.01, 0.02, 6.86], [-5.97, 10.04, 6.82], [2.0, 2.07, 8.71], [1.99, 3.97, 8.72], [-0.01, 1.98, 8.73], [0.0, 0.01, 10.77], [-5.97, 10.05, 10.76], [1.99, 2.09, 12.73], [1.99, 3.95, 12.73], [0.0, 1.97, 12.73], [0.0, 0.01, 14.72], [-5.96, 10.05, 14.72], [1.99, 2.09, 16.71], [1.99, 3.95, 16.71], [0.0, 1.97, 16.71], [0.0, 0.01, 18.69], [-5.96, 10.05, 18.69], [-5.89, 10.16, 20.76], [1.99, 3.97, 20.72], [-0.08, 1.98, 20.73], [-3.85, 11.98, 22.68], [-5.84, 9.93, 22.57], [1.81, 2.14, 24.75], [1.93, 4.1, 24.03], [-0.09, 2.07, 23.98], [0.01, 4.06, 6.86], [1.98, 6.01, 6.82], [-1.97, 2.07, 8.71], [-1.99, 3.97, 8.72], [-0.01, 6.02, 8.73], [0.0, 4.05, 10.77], [1.99, 6.01, 10.76], [-1.99, 2.09, 12.73], [-1.99, 3.95, 12.73], [0.0, 6.01, 12.73], [0.0, 4.05, 14.72], [1.99, 6.01, 14.72], [-1.99, 2.09, 16.71], [-1.99, 3.95, 16.71], [0.0, 6.01, 16.71], [0.0, 4.05, 18.69], [1.99, 6.01, 18.69], [-1.95, 2.1, 20.63], [-2.03, 3.99, 20.63], [-0.08, 6.03, 20.64], [-0.05, 4.1, 22.54], [1.7, 6.3, 22.67], [2.13, 5.86, 24.4], [-1.7, 3.46, 25.66], [0.04, 5.88, 25.24], [0.81, 7.14, 49.18], [-0.2, 8.16, 48.17], [-4.26, 6.21, 48.18], [-2.35, 10.33, 48.01], [-1.37, 3.3, 48.09], [-6.43, 8.42, 47.81], [3.53, 4.36, 47.36], [-2.69, 4.64, 46.83], [2.16, 5.73, 46.59], [-4.02, 5.97, 45.91], [-2.08, 10.05, 45.76], [-6.1, 8.07, 45.59], [0.87, 7.07, 45.58], [3.76, 4.13, 45.41], [-0.3, 2.18, 45.21], [-0.47, 8.43, 44.61], [-1.59, 3.49, 44.21], [-1.77, 9.75, 43.67], [-5.81, 7.78, 43.47], [-3.89, 11.89, 43.29], [-2.89, 4.82, 43.29], [0.03, 1.86, 43.11], [1.95, 5.96, 42.9], [-4.19, 6.16, 42.35], [0.65, 7.27, 41.93], [-5.5, 7.47, 41.37], [-3.57, 11.56, 41.17], [0.34, 1.54, 40.98], [-0.65, 8.61, 40.98], [2.26, 5.65, 40.8], [-1.77, 3.68, 40.6], [-1.95, 9.94, 40.04], [-3.08, 5.0, 39.62], [-3.26, 11.25, 39.07], [0.66, 1.21, 38.86], [2.58, 5.32, 38.68], [-4.38, 6.33, 38.68], [-1.46, 3.37, 38.5], [0.47, 7.46, 38.29], [-5.67, 7.66, 37.74], [-0.84, 8.78, 37.32], [-6.98, 8.98, 36.76], [2.9, 4.99, 36.56], [-1.14, 3.05, 36.37], [-2.14, 10.11, 36.38], [0.78, 7.15, 36.19], [-3.26, 5.19, 35.99], [-3.43, 11.45, 35.43], [-2.57, 8.52, 35.01], [3.21, 4.68, 34.46], [-0.83, 2.72, 34.25], [1.1, 6.83, 34.07], [-5.86, 7.84, 34.07], [-0.96, 6.9, 33.89], [-1.02, 8.97, 33.69], [0.79, 1.1, 33.13], [-2.32, 10.29, 32.71], [1.47, 4.43, 32.15], [1.41, 6.5, 31.95], [-2.63, 4.55, 31.77], [-3.62, 11.62, 31.77], [-0.7, 8.66, 31.61], [-4.73, 6.69, 31.4], [3.03, 4.88, 30.84], [-4.04, 10.02, 30.44], [1.7, 6.21, 29.85], [-2.32, 4.24, 29.67], [-0.38, 8.34, 29.46], [0.6, 1.27, 29.5], [-2.42, 8.39, 29.31], [-2.47, 10.45, 29.11], [-0.74, 2.61, 28.51], [-3.77, 11.77, 28.19], [-0.04, 5.98, 27.61], [-0.04, 7.97, 27.4], [-4.07, 6.03, 26.97], [2.88, 5.0, 27.2], [-2.17, 10.18, 26.95], [-6.2, 8.24, 26.88], [2.41, 3.34, 26.13], [-1.18, 5.12, 49.18], [-2.19, 6.14, 48.17], [-2.27, 8.22, 48.18], [-4.34, 8.31, 48.01], [0.62, 5.31, 48.09], [-4.44, 10.44, 47.81], [1.54, 2.34, 47.36], [-0.7, 6.65, 46.83], [0.17, 3.71, 46.59], [-2.03, 7.99, 45.91], [-4.07, 8.03, 45.76], [-4.11, 10.09, 45.59], [-1.12, 5.05, 45.58], [1.77, 2.11, 45.41], [1.69, 4.2, 45.21], [-2.45, 6.41, 44.61], [0.4, 5.51, 44.21], [-3.76, 7.73, 43.67], [-3.82, 9.8, 43.47], [-5.88, 9.87, 43.29], [-0.9, 6.84, 43.29], [2.01, 3.88, 43.11], [-0.04, 3.94, 42.9], [-2.2, 8.18, 42.35], [-1.34, 5.25, 41.93], [-3.51, 9.49, 41.37], [-5.56, 9.54, 41.17], [2.33, 3.56, 40.98], [-2.64, 6.59, 40.98], [0.28, 3.63, 40.8], [0.21, 5.7, 40.6], [-3.94, 7.92, 40.04], [-1.09, 7.01, 39.62], [-5.24, 9.23, 39.07], [2.65, 3.23, 38.86], [0.59, 3.3, 38.68], [-2.39, 8.35, 38.68], [0.53, 5.39, 38.5], [-1.52, 5.44, 38.29], [-3.69, 9.68, 37.74], [-2.83, 6.76, 37.32], [-4.99, 11.0, 36.76], [0.91, 2.97, 36.56], [0.84, 5.07, 36.37], [-4.12, 8.1, 36.38], [-1.21, 5.14, 36.19], [-1.27, 7.21, 35.99], [-5.42, 9.43, 35.43], [-4.56, 6.5, 35.01], [1.22, 2.67, 34.46], [1.16, 4.74, 34.25], [-0.89, 4.81, 34.07], [-3.87, 9.86, 34.07], [-2.94, 4.88, 33.89], [-3.01, 6.95, 33.69], [2.78, 3.12, 33.13], [-4.31, 8.27, 32.71], [-0.51, 2.41, 32.15], [-0.58, 4.48, 31.95], [-0.64, 6.57, 31.77], [-5.61, 9.6, 31.77], [-2.69, 6.64, 31.6], [-2.75, 8.71, 31.4], [1.04, 2.86, 30.83], [-6.04, 7.99, 30.44], [-0.28, 4.19, 29.84], [-0.35, 6.25, 29.66], [-2.38, 6.3, 29.42], [2.6, 3.29, 29.5], [-4.41, 6.38, 29.31], [-4.46, 8.44, 29.14], [1.27, 4.65, 28.53], [-5.76, 9.74, 28.24], [-2.03, 3.87, 27.48], [-2.04, 5.95, 27.15], [-2.1, 8.08, 27.03], [0.81, 3.06, 27.25], [-4.16, 8.15, 27.12], [-4.25, 10.2, 26.88], [0.55, 1.43, 26.11]], "relaxed_positions_A": [[-3.97, 4.06, 6.86], [-2.0, 6.01, 6.82], [-1.97, 6.11, 8.71], [-1.99, 8.01, 8.72], [-3.98, 6.02, 8.73], [-3.97, 4.05, 10.77], [-1.99, 6.01, 10.76], [-1.99, 6.13, 12.73], [-1.99, 7.99, 12.73], [-3.98, 6.01, 12.73], [-3.98, 4.05, 14.72], [-1.99, 6.01, 14.72], [-1.99, 6.13, 16.71], [-1.99, 7.99, 16.71], [-3.98, 6.01, 16.71], [-3.98, 4.05, 18.69], [-1.99, 6.01, 18.69], [-1.95, 6.1, 20.59], [-2.01, 7.95, 20.74], [-3.99, 5.97, 20.74], [-4.04, 4.08, 22.77], [-1.87, 5.93, 23.01], [-1.93, 5.84, 24.9], [-1.85, 8.04, 24.87], [-3.84, 5.95, 24.9], [-3.97, 8.1, 6.86], [-2.0, 10.04, 6.82], [-5.95, 6.11, 8.71], [-5.97, 8.01, 8.72], [-3.98, 10.06, 8.73], [-3.97, 8.09, 10.77], [-1.99, 10.05, 10.76], [-5.96, 6.13, 12.73], [-5.96, 7.99, 12.73], [-3.98, 10.05, 12.73], [-3.98, 8.09, 14.72], [-1.99, 10.05, 14.72], [-5.96, 6.13, 16.71], [-5.96, 7.99, 16.71], [-3.98, 10.05, 16.71], [-3.98, 8.09, 18.69], [-1.99, 10.05, 18.69], [-5.92, 6.12, 20.68], [-5.94, 7.95, 20.68], [-3.94, 10.03, 20.68], [-3.91, 7.99, 22.86], [-1.94, 10.03, 22.77], [-5.94, 5.94, 24.73], [-5.83, 7.94, 24.77], [-3.88, 9.94, 24.74], [0.01, 0.02, 6.86], [-5.97, 10.04, 6.82], [2.0, 2.07, 8.71], [1.99, 3.97, 8.72], [-0.01, 1.98, 8.73], [0.0, 0.01, 10.77], [-5.97, 10.05, 10.76], [1.99, 2.09, 12.73], [1.99, 3.95, 12.73], [0.0, 1.97, 12.73], [0.0, 0.01, 14.72], [-5.96, 10.05, 14.72], [1.99, 2.09, 16.71], [1.99, 3.95, 16.71], [0.0, 1.97, 16.71], [0.0, 0.01, 18.69], [-5.96, 10.05, 18.69], [-5.86, 10.16, 20.77], [1.99, 3.97, 20.71], [-0.08, 1.98, 20.73], [-3.85, 12.02, 22.72], [-5.87, 9.97, 22.59], [1.87, 2.13, 24.72], [1.91, 4.18, 24.07], [-0.15, 2.1, 24.07], [0.01, 4.06, 6.86], [1.98, 6.01, 6.82], [-1.97, 2.07, 8.71], [-1.99, 3.97, 8.72], [-0.01, 6.02, 8.73], [0.0, 4.05, 10.77], [1.99, 6.01, 10.76], [-1.99, 2.09, 12.73], [-1.99, 3.95, 12.73], [0.0, 6.01, 12.73], [0.0, 4.05, 14.72], [1.99, 6.01, 14.72], [-1.99, 2.09, 16.71], [-1.99, 3.95, 16.71], [0.0, 6.01, 16.71], [0.0, 4.05, 18.69], [1.99, 6.01, 18.69], [-1.95, 2.11, 20.65], [-2.03, 3.99, 20.61], [-0.08, 6.02, 20.61], [-0.04, 4.07, 22.54], [1.68, 6.29, 22.6], [2.06, 5.95, 24.4], [-1.86, 3.95, 25.24], [0.14, 5.87, 25.37], [0.93, 7.15, 49.12], [-0.08, 8.17, 48.11], [-4.14, 6.22, 48.12], [-2.23, 10.34, 47.95], [-1.25, 3.31, 48.03], [-6.31, 8.44, 47.76], [3.65, 4.37, 47.3], [-2.57, 4.65, 46.77], [2.29, 5.75, 46.53], [-3.89, 5.99, 45.85], [-1.96, 10.07, 45.71], [-5.98, 8.09, 45.53], [0.99, 7.08, 45.52], [3.88, 4.14, 45.35], [-0.17, 2.2, 45.15], [-0.34, 8.45, 44.55], [-1.47, 3.5, 44.16], [-1.65, 9.76, 43.61], [-5.69, 7.79, 43.41], [-3.76, 11.9, 43.23], [-2.77, 4.84, 43.23], [0.15, 1.88, 43.05], [2.08, 5.97, 42.85], [-4.07, 6.17, 42.29], [0.77, 7.29, 41.87], [-5.37, 7.48, 41.31], [-3.45, 11.57, 41.11], [0.46, 1.55, 40.92], [-0.53, 8.62, 40.93], [2.39, 5.66, 40.74], [-1.65, 3.7, 40.54], [-1.83, 9.95, 39.98], [-2.95, 5.01, 39.56], [-3.13, 11.27, 39.01], [0.78, 1.22, 38.8], [2.7, 5.34, 38.62], [-4.25, 6.35, 38.62], [-1.34, 3.39, 38.44], [0.59, 7.48, 38.24], [-5.55, 7.68, 37.68], [-0.71, 8.79, 37.26], [-6.86, 8.99, 36.7], [3.02, 5.01, 36.5], [-1.02, 3.06, 36.32], [-2.01, 10.13, 36.32], [0.9, 7.17, 36.14], [-3.13, 5.2, 35.93], [-3.31, 11.46, 35.37], [-2.45, 8.54, 34.95], [3.34, 4.7, 34.4], [-0.7, 2.73, 34.19], [1.22, 6.84, 34.01], [-5.74, 7.85, 34.01], [-0.83, 6.91, 33.83], [-0.9, 8.99, 33.63], [0.92, 1.11, 33.07], [-2.2, 10.3, 32.65], [1.6, 4.44, 32.09], [1.54, 6.52, 31.89], [-2.51, 4.57, 31.71], [-3.5, 11.64, 31.71], [-0.57, 8.67, 31.55], [-4.61, 6.7, 31.34], [3.15, 4.9, 30.77], [-3.92, 10.04, 30.38], [1.83, 6.23, 29.78], [-2.2, 4.26, 29.55], [-0.28, 8.36, 29.4], [0.72, 1.28, 29.44], [-2.3, 8.41, 29.26], [-2.36, 10.47, 29.04], [-0.62, 2.65, 28.45], [-3.66, 11.79, 28.12], [0.16, 6.03, 27.39], [0.06, 8.02, 27.35], [-3.99, 6.08, 26.94], [3.01, 5.03, 27.13], [-2.08, 10.19, 26.85], [-6.07, 8.27, 26.8], [2.54, 3.36, 26.09], [-1.06, 5.13, 49.12], [-2.07, 6.15, 48.11], [-2.15, 8.24, 48.12], [-4.22, 8.32, 47.95], [0.74, 5.33, 48.03], [-4.32, 10.46, 47.76], [1.67, 2.36, 47.3], [-0.58, 6.67, 46.77], [0.3, 3.73, 46.53], [-1.91, 8.01, 45.85], [-3.95, 8.05, 45.71], [-3.99, 10.11, 45.53], [-1.0, 5.07, 45.52], [1.89, 2.12, 45.35], [1.82, 4.22, 45.15], [-2.33, 6.43, 44.55], [0.52, 5.52, 44.16], [-3.63, 7.74, 43.61], [-3.7, 9.81, 43.41], [-5.75, 9.88, 43.23], [-0.78, 6.86, 43.23], [2.14, 3.9, 43.05], [0.09, 3.95, 42.85], [-2.08, 8.19, 42.29], [-1.22, 5.27, 41.87], [-3.38, 9.5, 41.31], [-5.43, 9.56, 41.11], [2.45, 3.57, 40.92], [-2.52, 6.6, 40.93], [0.4, 3.64, 40.74], [0.34, 5.72, 40.54], [-3.81, 7.93, 39.98], [-0.97, 7.03, 39.56], [-5.12, 9.25, 39.01], [2.77, 3.24, 38.8], [0.72, 3.32, 38.62], [-2.26, 8.37, 38.62], [0.65, 5.41, 38.44], [-1.4, 5.46, 38.24], [-3.56, 9.7, 37.68], [-2.7, 6.77, 37.26], [-4.87, 11.01, 36.7], [1.03, 2.99, 36.5], [0.97, 5.08, 36.32], [-4.0, 8.11, 36.32], [-1.08, 5.15, 36.14], [-1.15, 7.22, 35.93], [-5.3, 9.44, 35.37], [-4.44, 6.52, 34.95], [1.35, 2.68, 34.4], [1.28, 4.75, 34.19], [-0.77, 4.83, 34.01], [-3.75, 9.87, 34.01], [-2.82, 4.9, 33.83], [-2.88, 6.97, 33.63], [2.9, 3.13, 33.07], [-4.19, 8.28, 32.65], [-0.39, 2.43, 32.09], [-0.45, 4.5, 31.89], [-0.52, 6.59, 31.71], [-5.49, 9.62, 31.71], [-2.56, 6.65, 31.55], [-2.62, 8.72, 31.34], [1.16, 2.88, 30.77], [-5.92, 8.01, 30.38], [-0.16, 4.21, 29.77], [-0.22, 6.27, 29.56], [-2.25, 6.34, 29.3], [2.72, 3.31, 29.44], [-4.29, 6.39, 29.25], [-4.35, 8.45, 29.09], [1.39, 4.69, 28.44], [-5.65, 9.76, 28.18], [-1.96, 3.91, 27.44], [-1.93, 6.01, 27.1], [-1.99, 8.08, 26.9], [0.96, 3.07, 27.23], [-4.07, 8.18, 27.06], [-4.17, 10.19, 26.82], [0.67, 1.48, 26.08]], "largest_force_eV_per_A": 0.048}, "notes_on_the_results": {"warnings": ["Alone, the slab of MgMoN₂ has states deep in its gap, as a face that isn't fully reconstructed does. Its bare levels, the dipole and the work may therefore be far from a real surface's, and so may the line-up where the crystals hardly bond.", "In r²SCAN's narrower gaps the two crystals' bands overlap, so charge that passes between them may make the offsets too small."]}, "run_times": ["structure search with the learned potential PET-MAD and D3 (260 atoms): 861 s on 16 vCPUs (AMD EPYC).", "r²SCAN+rVV10 potentials and edges of a bulk crystal in our DFT code, 2 runs (5 to 8 atoms): 4 to 7 s each on 16 vCPUs (AMD EPYC, Intel Xeon).", "HSE06 band edges of a bulk crystal in our DFT code, 2 runs (5 to 8 atoms): 5 to 14 s each on 16 vCPUs (AMD EPYC, Intel Xeon).", "r²SCAN+rVV10 relaxation of a slab in our DFT code, 6 runs (100 to 260 atoms): 80 to 3,641 s each on 16 vCPUs (AMD EPYC, Intel Xeon).", "r²SCAN+rVV10 single point of a slab in our DFT code, 5 runs (100 to 260 atoms): 57 to 634 s each on 16 vCPUs (AMD EPYC, Intel Xeon)."]}